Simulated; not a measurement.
{"series": "Ordered monolayers: R = octyl; bare wurtzite ZnO(10-10); 3.98 molecules per nm²", "what_changes": "the head", "about": "These values are gathered from the members' own records, and the series may have further members that aren't given here. A pair of members is compared in the methods that have both. The methods disagree on it if two put it in opposite orders, each by more than any stated margin, and it's otherwise too close to tell if one is within that margin. Signs are counted likewise. A percentage is null where the mean size is within the margin. Agreement between methods doesn't show that they're right.", "quantities": [{"quantity": "the energy of the equation, per molecule, in eV", "methods_and_checks": ["Plane-wave PAW DFT in VASP 6.6.1, at 0 K with no vibrations. rev-vdW-DF2 relaxed the structures, and r²SCAN+rVV10, optB88-vdW and BEEF-vdW are single points on those. These calculations missed our marks against measured monolayers, as their changes of work function are off by 69 to 87%, mostly too negative, and their energies are unchecked. A second, harder search of 55 random layers found a packing over 0.1 eV lower for 3 of them, by up to 0.3 eV (16%). It moved their changes of work function, which depend strongly on the packing, by about 0.14 eV (12%) on average, and by up to 1.6 eV."], "members": [{"member": "R–COOH → RCOO* + H*", "rev-vdW-DF2": -2.63, "r²SCAN+rVV10": -2.8, "optB88-vdW": -3.01, "BEEF-vdW": -2.43}, {"member": "R–NH₂ → RNH₂*", "rev-vdW-DF2": -1.95, "r²SCAN+rVV10": -2.07, "optB88-vdW": -2.29, "BEEF-vdW": -1.55}, {"member": "R–OH → RO* + H*", "note": "Protons moved as it relaxed. In each cell the molecules have given 1 to the face, where by the equation they give 2. The values are of the relaxed structure.", "rev-vdW-DF2": -1.96, "r²SCAN+rVV10": -2.09, "optB88-vdW": -2.3, "BEEF-vdW": -1.59}, {"member": "R–PO(OH)₂ → RPO₃H* + H*", "note": "A proton has passed between the cell's heads, which hold 0 and 2 acidic H, so the equation gives only their average form.", "rev-vdW-DF2": -3.46, "r²SCAN+rVV10": -3.71, "optB88-vdW": -3.87, "BEEF-vdW": -3.08}, {"member": "R–SH → RS* + H*", "rev-vdW-DF2": -2.42, "r²SCAN+rVV10": -2.57, "optB88-vdW": -2.74, "BEEF-vdW": -2.08}, {"member": "R–SO₃H → RSO₃* + H*", "rev-vdW-DF2": -3.1, "r²SCAN+rVV10": -3.36, "optB88-vdW": -3.53, "BEEF-vdW": -2.84}], "agreement": {"margin": 0.1, "all methods": {"on_each_member's_sign": {"agree": 6, "disagree": 0}, "on_each_pair's_order": {"agree": 14, "disagree": 0, "too_close_to_tell": 1}}, "r²SCAN+rVV10 against rev-vdW-DF2": {"on_each_member's_sign": {"agree": 6, "disagree": 0}, "on_each_pair's_order": {"agree": 14, "disagree": 0, "too_close_to_tell": 1}, "mean_difference": -0.18, "mean_absolute_difference_as_percent_of_the_mean_size": 7.0, "mean_absolute_difference_in_changes_between_members_as_percent_of_their_mean_size": 9.7}, "optB88-vdW against rev-vdW-DF2": {"on_each_member's_sign": {"agree": 6, "disagree": 0}, "on_each_pair's_order": {"agree": 14, "disagree": 0, "too_close_to_tell": 1}, "mean_difference": -0.37, "mean_absolute_difference_as_percent_of_the_mean_size": 14.3, "mean_absolute_difference_in_changes_between_members_as_percent_of_their_mean_size": 7.2}, "BEEF-vdW against rev-vdW-DF2": {"on_each_member's_sign": {"agree": 6, "disagree": 0}, "on_each_pair's_order": {"agree": 14, "disagree": 0, "too_close_to_tell": 1}, "mean_difference": 0.325, "mean_absolute_difference_as_percent_of_the_mean_size": 12.6, "mean_absolute_difference_in_changes_between_members_as_percent_of_their_mean_size": 12.4}}}, {"quantity": "the change of work function, in eV", "methods_and_checks": ["Plane-wave PAW DFT in VASP 6.6.1, at 0 K with no vibrations. rev-vdW-DF2 relaxed the structures, and r²SCAN+rVV10, optB88-vdW and BEEF-vdW are single points on those. These calculations missed our marks against measured monolayers, as their changes of work function are off by 69 to 87%, mostly too negative, and their energies are unchecked. A second, harder search of 55 random layers found a packing over 0.1 eV lower for 3 of them, by up to 0.3 eV (16%). It moved their changes of work function, which depend strongly on the packing, by about 0.14 eV (12%) on average, and by up to 1.6 eV."], "members": [{"member": "R–COOH → RCOO* + H*", "rev-vdW-DF2": -0.69, "r²SCAN+rVV10": -0.62, "optB88-vdW": -0.68, "BEEF-vdW": -0.55}, {"member": "R–NH₂ → RNH₂*", "rev-vdW-DF2": -2.47, "r²SCAN+rVV10": -2.46, "optB88-vdW": -2.48, "BEEF-vdW": -2.44}, {"member": "R–OH → RO* + H*", "note": "Protons moved as it relaxed. In each cell the molecules have given 1 to the face, where by the equation they give 2. The values are of the relaxed structure.", "rev-vdW-DF2": -0.97, "r²SCAN+rVV10": -0.93, "optB88-vdW": -0.97, "BEEF-vdW": -0.9}, {"member": "R–PO(OH)₂ → RPO₃H* + H*", "note": "A proton has passed between the cell's heads, which hold 0 and 2 acidic H, so the equation gives only their average form.", "rev-vdW-DF2": -0.29, "r²SCAN+rVV10": -0.18, "optB88-vdW": -0.28, "BEEF-vdW": -0.15}, {"member": "R–SH → RS* + H*", "rev-vdW-DF2": -0.78, "r²SCAN+rVV10": -0.68, "optB88-vdW": -0.77, "BEEF-vdW": -0.65}, {"member": "R–SO₃H → RSO₃* + H*", "rev-vdW-DF2": -0.11, "r²SCAN+rVV10": -0.02, "optB88-vdW": -0.11, "BEEF-vdW": 0.03}], "agreement": {"margin": 0.3, "all methods": {"on_each_member's_sign": {"agree": 4, "disagree": 0, "too_close_to_tell": 2}, "on_each_pair's_order": {"agree": 11, "disagree": 0, "too_close_to_tell": 4}}, "r²SCAN+rVV10 against rev-vdW-DF2": {"on_each_member's_sign": {"agree": 4, "disagree": 0, "too_close_to_tell": 2}, "on_each_pair's_order": {"agree": 11, "disagree": 0, "too_close_to_tell": 4}, "mean_difference": 0.07, "mean_absolute_difference_as_percent_of_the_mean_size": 7.9, "mean_absolute_difference_in_changes_between_members_as_percent_of_their_mean_size": 5.0}, "optB88-vdW against rev-vdW-DF2": {"on_each_member's_sign": {"agree": 4, "disagree": 0, "too_close_to_tell": 2}, "on_each_pair's_order": {"agree": 11, "disagree": 0, "too_close_to_tell": 4}, "mean_difference": 0.00333, "mean_absolute_difference_as_percent_of_the_mean_size": 0.8, "mean_absolute_difference_in_changes_between_members_as_percent_of_their_mean_size": 1.0}, "BEEF-vdW against rev-vdW-DF2": {"on_each_member's_sign": {"agree": 4, "disagree": 0, "too_close_to_tell": 2}, "on_each_pair's_order": {"agree": 11, "disagree": 0, "too_close_to_tell": 4}, "mean_difference": 0.108, "mean_absolute_difference_as_percent_of_the_mean_size": 12.2, "mean_absolute_difference_in_changes_between_members_as_percent_of_their_mean_size": 5.5}}}]}